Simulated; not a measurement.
{"film": "amorphous InGaZnO₄ (cooled at 3 K/ps)", "defect": "an oxygen vacancy", "series": "Oxygen vacancies in amorphous InGaZnO₄ (cooled at 3 K/ps), from site to site", "method": "Plane-wave PAW DFT in our DFT code, at the one k-point (¼, ¼, ¼) and at the film's own fixed lattice. r²SCAN found the structures, with the middle of a smooth cutoff at 330 eV in the searches and then at 540 eV. HSE06, DD-PBE0 and HISS are single points at those structures, at 510 eV. DD-PBE0 has 1/ε∞ = 0.275 of exact exchange, by the film's calculated ε∞, and HISS is a double range-separated hybrid. An even number of electrons was relaxed without spin, and then tested for a lower magnetic state in r²SCAN, but in the hybrids only at saddles with a narrow gap. \"HSE06, relaxed\" is no single point, but has each structure converged again in HSE06. At each charge DFT relaxed starting structures about the site, and for a full shell that stayed there a learned potential proposed more. The lowest form at the site was taken, which needn't be the lowest in the cell. Where hops were searched, it then settled, step by step, into any lower minimum that it reaches with its electrons kept, either over less than 0.2 eV or, if that minimum is no hop away, by a way no higher than its lowest hop. Values are for the settled form unless they say otherwise. A vacancy lies at that O site of the perfect film which is left over when all O are matched to those by the least movement, so it can move while trapped electrons stay on some of the same metals. An ionised one often settles at another site, and its main level then includes that move. Annealing, which wasn't done, would let an ionised one find lower sites and the glass close up further about it, and so raise its levels. A hop moves an O or H by over 1.5 Å to another site, or changes what an H is bonded to. It keeps any trapped electrons at every minimum and saddle on its way, and in r²SCAN has a barrier back of at least 0.15 eV. Its barrier is r²SCAN's highest saddle over the start, with no zero-point energy or correction for images. Where it has several, those within 0.1 eV of that one were tested too, and some lower ones, as where its prefactor is large. Its rate adds the waiting time over any of them that lengthens the wait by a quarter or more in some method. An untested one may still be the slowest. A rate is along that one way, and counts no time in any minimum but the start. A hop's end may fall further. A single hop may be undone, so these aren't the activation energies of diffusion. Climbing-image nudged elastic bands (NEBs) ran towards the likeliest neighbouring minima. A saddle was sought at each hump, and any that converged was relaxed down both sides, until saddles, or NEBs with no hump, joined the two ends, or a few rounds had run. The lowest hops found are given, with each sort of end in turn. Rates are from harmonic transition-state theory with quantum modes and no thermal expansion, times Skodje and Truhlar's tunnelling factor for a parabolic barrier. A prefactor is one saddle's rate divided by exp(−barrier/kT), so it includes the zero-point energy, which the barrier leaves out. Every method's rate has r²SCAN's prefactor, in which any other mode within 15 cm⁻¹ of zero counts as 15. The modes are the whole cell's, at the lower cutoff. Structures and charges are r²SCAN's. In, Ga and Zn count as bonded to O within 2.65, 2.35 and 2.5 Å, and to H within 2.45, 2.2 and 2.25. A bond to O is broken or made if it passes that by 0.15 Å on both sides. Coordinates are in Å from the O, the vacant site, the H or the middle of two H.", "film's_making": "The film is modelled by 8 cubic, periodic and stoichiometric cells of 168 atoms, with no surface and no hydrogen of their own. A learned potential cooled each from a melt, at 3 K/ps from 1,900 to 700 K, at no pressure. r²SCAN relaxed the cells to zero pressure, though a cube keeps a shear stress of about 1 GPa, and aged them: it put a vacancy (neutral, and +2) or a proton at each O, or a hydride beside each metal atom, relaxed, undid that and relaxed again, and kept any form that was over 0.04 eV lower with no O–O or metal–metal bond. A wider search can still find lower ones. A sputtered or ALD film isn't made so, and its structure may differ.", "known_errors": "At 34 sites r²SCAN's search was repeated with twice the effort and another seed. Of their 50 lowest barriers, 37 stayed within 0.05 eV. The rest moved by a median of 24%, and three several-fold, mostly as the defect began in another form. At the full cutoff and with opposite finite differences, 12 hops' r²SCAN prefactors moved by 0.08 of a decade (root mean square; 20%), but the harmonic approximation itself wasn't tested. Converged again in cells eight times as large, in r²SCAN at the lower cutoff, 61 barriers moved by 0.10 eV (root mean square; 12% of their mean), and most where the defect rearranges the film widely. Nine more had saddles whose filled level lay over r²SCAN's conduction edge or within 0.3 eV of it, and at least four of those ionised. Even with their electrons kept at the defect, the nine fell by 25% on average (17% in HSE06 at those structures), and two by over 75%. At the same structures, 31 r²SCAN barriers differed in VASP by 0.05 eV (root mean square; 6%). Against the RPA at the same structures, 36 barriers of defects with H were on average 12% lower in r²SCAN, and 7 to 8% in HSE06 and DD-PBE0, while HISS's scattered by 12%. For 24 of bare vacancies, the root mean square difference was 5% in HSE06 and DD-PBE0, 10% in r²SCAN and 14% in HISS. ", "lab_check": "We found no measured barrier or rate that is known to be this defect's, so these values are unchecked. Models of films' anneals and transistors' drift that were built on like calculations have missed their tests against measurements.", "cell": {"atoms": "In24 Ga24 Zn24 O96", "side_Å": 12.86, "film's_density_g/cm³": 5.88}, "site": "cell 1, site 100 (Ga3), an O that was chosen at random, apart from its cell's others", "charges": [{"charge": "+2", "start": {"vacant_O_site_in_the_perfect_film": {"its_metals_(and_how_many_O_each_has)": "Ga at 1.89 Å (5 O), Ga at 1.89 Å (4 O), Ga at 1.92 Å (5 O)", "Bader_charge_e": -1.34, "electron's_potential_energy_over_the_mean_at_O_eV": -0.28}}, "search": "13 relaxations at neighbouring places, 19 NEBs and 17 saddles", "hops": [{"hop": "the vacancy moves", "saddles_on_the_way": 3, "film's_change": {"furthest_move": "O by 2.76 Å", "move_over_0.5_Å": "10 O, 4 Ga, 4 Zn and 1 In", "bonds_broken": "1 In–O, 3 Ga–O and 4 Zn–O", "bonds_made": "3 In–O, 5 Ga–O and 4 Zn–O"}, "saddle": {"its_unstable_mode_moves_most": "O", "moving_O's_metals": "Ga at 1.83 Å (4 O), Zn at 1.96 Å (4 O), In at 2.50 Å (5 O)", "atoms_within_3.5_Å_of_the_moving_O_xyz": "O 0.00 0.00 0.00; Ga 1.68 0.24 0.68; Zn -1.41 -0.18 1.36; In -0.76 -0.77 -2.26; O 2.35 0.28 -1.07; Ga 1.34 1.65 -1.78; O -0.95 -2.05 1.65; In 0.52 -2.87 0.24; O -0.46 -2.65 -1.54; O 0.04 1.05 -2.95; O 2.25 1.93 1.14; O -3.12 0.63 0.92; O 2.90 -0.51 1.88", "imaginary_wavenumber_cm⁻¹": 56}, "end": {"metals_about_the_emptied_site": "GaZn2"}, "end_over_the_start_eV": {"r²SCAN": 0.58, "HSE06": 0.62, "DD-PBE0": 0.62, "HISS": 0.74, "HSE06, relaxed": 0.62}, "barrier_eV": {"r²SCAN": 1.26, "HSE06": 1.34, "DD-PBE0": 1.36, "HISS": 1.53, "HSE06, relaxed": 1.33}, "barrier's_range_across_methods": {"eV": 0.28, "percent_of_their_mean": 20}, "zero-point_change_eV": -0.02, "rates": {"100 °C": {"prefactor_THz": 65.0, "log10_of_the_rate_per_second": {"r²SCAN": -3.1, "HSE06": -4.2, "DD-PBE0": -4.6, "HISS": -6.9, "HSE06, relaxed": -4.2}, "range_in_decades": 3.8}, "250 °C": {"prefactor_THz": 61.0, "log10_of_the_rate_per_second": {"r²SCAN": 1.7, "HSE06": 0.9, "DD-PBE0": 0.7, "HISS": -1.0, "HSE06, relaxed": 0.9}, "range_in_decades": 2.7}, "400 °C": {"prefactor_THz": 59.0, "log10_of_the_rate_per_second": {"r²SCAN": 4.4, "HSE06": 3.8, "DD-PBE0": 3.6, "HISS": 2.3, "HSE06, relaxed": 3.8}, "range_in_decades": 2.1}}}, {"hop": "the vacancy moves", "saddles_on_the_way": 4, "at_the_highest": "a rearrangement on the way", "film's_change": {"furthest_move": "O by 1.61 Å", "move_over_0.5_Å": "9 O, 4 Ga, 3 In and 2 Zn", "bonds_broken": "4 In–O, 5 Ga–O and 3 Zn–O", "bonds_made": "4 In–O, 6 Ga–O and 2 Zn–O"}, "saddle": {"its_unstable_mode_moves_most": "Ga", "moving_O's_metals": "Ga at 1.81 Å (4 O), Ga at 1.86 Å (4 O)", "atoms_within_3.5_Å_of_the_moving_O_xyz": "O 0.00 0.00 0.00; Ga 0.95 -0.48 -1.46; Ga -1.35 1.25 0.28; Ga 1.23 -1.95 1.04; O 2.17 -0.49 1.51; Ga 1.46 1.11 2.05; O 1.73 -2.08 -0.79; O 0.24 2.40 1.65; O -2.67 0.57 -1.07; O -0.33 -0.98 -2.77; O -2.16 1.23 1.91; O -1.10 2.91 -0.65; O -0.18 -3.04 0.99; O 2.25 0.54 -2.28", "imaginary_wavenumber_cm⁻¹": 82}, "end": {"metals_about_the_emptied_site": "In2Ga2"}, "end_over_the_start_eV": {"r²SCAN": 0.94, "HSE06": 0.99, "DD-PBE0": 1.0, "HISS": 1.04, "HSE06, relaxed": 0.98}, "barrier_eV": {"r²SCAN": 1.27, "HSE06": 1.34, "DD-PBE0": 1.37, "HISS": 1.46, "HSE06, relaxed": 1.33}, "barrier's_range_across_methods": {"eV": 0.19, "percent_of_their_mean": 14}, "zero-point_change_eV": -0.01, "rates": {"100 °C": {"prefactor_THz": 29.0, "log10_of_the_rate_per_second": {"r²SCAN": -3.7, "HSE06": -4.7, "DD-PBE0": -5.0, "HISS": -6.3, "HSE06, relaxed": -4.5}, "range_in_decades": 2.6}, "250 °C": {"prefactor_THz": 30.0, "log10_of_the_rate_per_second": {"r²SCAN": 1.3, "HSE06": 0.6, "DD-PBE0": 0.3, "HISS": -0.6, "HSE06, relaxed": 0.6}, "range_in_decades": 1.9}, "400 °C": {"prefactor_THz": 31.0, "log10_of_the_rate_per_second": {"r²SCAN": 4.0, "HSE06": 3.4, "DD-PBE0": 3.3, "HISS": 2.5, "HSE06, relaxed": 3.5}, "range_in_decades": 1.5}}}, {"hop": "the vacancy moves", "saddles_on_the_way": 2, "film's_change": {"furthest_move": "O by 1.69 Å", "move_over_0.5_Å": "8 O, 1 Ga, 1 Zn and 1 In", "bonds_broken": "1 In–O, 4 Ga–O and 3 Zn–O", "bonds_made": "3 In–O, 4 Ga–O and 2 Zn–O"}, "saddle": {"its_unstable_mode_moves_most": "O", "moving_O's_metals": "Ga at 1.90 Å (5 O), Ga at 1.90 Å (4 O), Ga at 2.04 Å (5 O)", "atoms_within_3.5_Å_of_the_moving_O_xyz": "O 0.00 0.00 0.00; Ga 0.39 -0.34 -1.83; Ga 0.77 1.06 1.39; Ga 0.61 -1.80 0.75; Ga -1.88 1.49 -0.15; O 0.58 -0.53 2.40; O 1.34 -1.88 -1.05; O -0.66 1.33 -2.11; O -0.46 2.41 1.28; O -0.80 -2.93 0.49; O 1.87 0.45 -2.72; O -2.77 1.24 1.47; O -0.80 -1.09 -3.12", "imaginary_wavenumber_cm⁻¹": 81}, "end": {"metals_about_the_emptied_site": "InGaZn2"}, "end_over_the_start_eV": {"r²SCAN": 1.1, "HSE06": 1.15, "DD-PBE0": 1.18, "HISS": 1.35, "HSE06, relaxed": 1.15}, "barrier_eV": {"r²SCAN": 1.3, "HSE06": 1.41, "DD-PBE0": 1.45, "HISS": 1.7, "HSE06, relaxed": 1.41}, "barrier's_range_across_methods": {"eV": 0.4, "percent_of_their_mean": 27}, "zero-point_change_eV": -0.07, "rates": {"100 °C": {"prefactor_THz": 310.0, "log10_of_the_rate_per_second": {"r²SCAN": -3.0, "HSE06": -4.5, "DD-PBE0": -5.1, "HISS": -8.4, "HSE06, relaxed": -4.6}, "range_in_decades": 5.4}, "250 °C": {"prefactor_THz": 240.0, "log10_of_the_rate_per_second": {"r²SCAN": 1.9, "HSE06": 0.8, "DD-PBE0": 0.4, "HISS": -2.0, "HSE06, relaxed": 0.8}, "range_in_decades": 3.8}, "400 °C": {"prefactor_THz": 210.0, "log10_of_the_rate_per_second": {"r²SCAN": 4.6, "HSE06": 3.8, "DD-PBE0": 3.4, "HISS": 1.6, "HSE06, relaxed": 3.8}, "range_in_decades": 3.0}}}]}, {"charge": "0", "start": {"vacant_O_site_in_the_perfect_film": {"its_metals_(and_how_many_O_each_has)": "Ga at 1.89 Å (5 O), Ga at 1.89 Å (4 O), Ga at 1.92 Å (5 O)", "Bader_charge_e": -1.34, "electron's_potential_energy_over_the_mean_at_O_eV": -0.28}, "trapped_electrons": {"of_the_highest_filled_level": "Ga with 3 O has 18% (and gains 0.79 e), Ga with 3 O has 12% (and gains 0.46 e)", "closest_of_those_metals": "Ga–Ga at 2.37 Å, against 2.78 in the perfect film"}}, "search": "14 relaxations at neighbouring places, 12 NEBs and 17 saddles", "ionising": "It can give electrons to the conduction band. In r²SCAN the lowest such way found has its top 0.83 eV over the start. That is only an upper bound, and has no rate, since the band lies well over its true edge at this k-point. That way is lower than any hop that was found at this charge, so in r²SCAN it would probably ionise first.", "hops": [{"hop": "the vacancy moves", "saddles_on_the_way": 2, "film's_change": {"furthest_move": "O by 2.15 Å", "move_over_0.5_Å": "5 O and 3 In", "bonds_broken": "4 In–O and 1 Ga–O", "bonds_made": "2 In–O and 2 Ga–O"}, "saddle": {"its_unstable_mode_moves_most": "O", "moving_O's_metals": "Ga at 1.83 Å (3 O), Ga at 1.87 Å (5 O)", "atoms_within_3.5_Å_of_the_moving_O_xyz": "O 0.00 0.00 0.00; Ga 1.34 -0.68 -1.04; Ga -1.34 0.70 1.11; O -0.06 -1.71 -2.02; Ga 0.92 -2.26 1.08; In -1.68 -0.24 -2.08; O -2.70 -0.12 -0.15; O -1.30 2.50 0.30; O 0.22 1.61 2.37; O -0.80 -2.76 0.86; O 2.05 0.42 -2.38; O 1.83 -1.28 2.27; O 2.12 2.41 0.08; Zn 0.59 3.05 1.05; Ga 1.43 0.38 2.94; O -2.09 0.43 2.76", "imaginary_wavenumber_cm⁻¹": 163}, "end": {"trapped_electrons": {"of_the_highest_filled_level": "Ga with 3 O has 17% (and gains 0.67 e), Ga with 3 O has 17% (and gains 0.57 e)", "closest_of_those_metals": "Ga–Ga at 2.44 Å, against 3.14 in the perfect film"}, "metals_about_the_emptied_site": "In2Ga2"}, "end_over_the_start_eV": {"r²SCAN": 0.47, "HSE06": 0.44, "DD-PBE0": 0.45, "HISS": 0.48, "HSE06, relaxed": 0.44}, "barrier_eV": {"r²SCAN": 1.05, "HSE06": 1.11, "DD-PBE0": 1.14, "HISS": 1.25, "HSE06, relaxed": 1.12}, "barrier's_range_across_methods": {"eV": 0.2, "percent_of_their_mean": 18}, "zero-point_change_eV": -0.03, "rates": {"100 °C": {"prefactor_THz": 4.8, "log10_of_the_rate_per_second": {"r²SCAN": -1.5, "HSE06": -2.3, "DD-PBE0": -2.7, "HISS": -4.2, "HSE06, relaxed": -2.4}, "range_in_decades": 2.7}, "250 °C": {"prefactor_THz": 4.3, "log10_of_the_rate_per_second": {"r²SCAN": 2.5, "HSE06": 2.0, "DD-PBE0": 1.7, "HISS": 0.6, "HSE06, relaxed": 1.9}, "range_in_decades": 2.0}, "400 °C": {"prefactor_THz": 4.2, "log10_of_the_rate_per_second": {"r²SCAN": 4.8, "HSE06": 4.3, "DD-PBE0": 4.1, "HISS": 3.3, "HSE06, relaxed": 4.2}, "range_in_decades": 1.5}}}]}], "note_on_the_runs": "A run of rough relaxations has up to four, with the time of all and the steps of the longest.", "run_times": ["rough r²SCAN relaxations of a search, in our DFT code, 7 runs (167 atoms): 96 to 457 s each on 8 vCPUs (AMD EPYC).", "rough r²SCAN bands, with their saddles and descents, in our DFT code, 31 runs (167 atoms): 171 to 2,767 s each on 8 vCPUs (AMD EPYC, Intel Xeon).", "r²SCAN saddle search and single point, in our DFT code, 5 runs (167 atoms): 245 to 450 s each on 8 vCPUs (AMD EPYC).", "single points in HSE06, DD-PBE0, HISS, with the search for lower states, in our DFT code, 6 runs (167 atoms): 37 to 59 s each on one H200.", "HSE06 saddle search and single point, in our DFT code, 3 runs (167 atoms): 26 to 29 s each on one H200.", "r²SCAN relaxation and single point, in our DFT code, 4 runs (167 atoms): 220 to 250 s each on 8 vCPUs (AMD EPYC).", "HSE06 relaxation and single point, in our DFT code, 3 runs (167 atoms): 21 to 22 s each on one H200.", "the whole cell's rough r²SCAN force constants, by finite differences, in our DFT code, 2 runs (167 atoms): 189 to 199 s each on one H100.", "the whole cell's rough r²SCAN force constants, by finite differences, in our DFT code, 4 runs (167 atoms): 161 to 179 s each on one H200.", "single points in HSE06, DD-PBE0, HISS, with the search for lower states, in our DFT code, 2 runs (167 atoms): 39 to 44 s each on one H100.", "HSE06 saddle search and single point, in our DFT code (167 atoms): 32 s on one H100.", "HSE06 relaxation and single point, in our DFT code (167 atoms): 26 s on one H100.", "rough r²SCAN relaxations of a search, in our DFT code (167 atoms): 278 s on 4 vCPUs (Intel Xeon)."]}